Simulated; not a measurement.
{"material": "F-43m AgI(110) on Fm-3m CaF₂(110)", "family": "junctions of semiconductors and insulators", "design": {"substrate": "CaF2", "film": "AgI", "fit": 1}, "method": "One abrupt interface between two stoichiometric slabs in vacuum, at 0 K, with the film strained to the substrate. Indices are on the axes of each space group's standard setting. Each crystal was relaxed beforehand in r²SCAN+rVV10 in VASP. The learned potential PET-MAD ranked its faces and endings, and with D3 chose the arrangement, and but for magnetic metals and some other magnets set the film's thinning and inner displacements and each slab's far face, which DFT holds as they are. r²SCAN+rVV10 in our DFT code (PAW, 480 eV, dipole correction) relaxed up to 6 Å on each side of the interface, and the same atoms of each slab alone, for up to three pairs of endings. The values are those of the pair with the highest work of separation less the cost of its two cuts, which is the potential's less what the bare slabs gain in DFT. Band edges are those of the unstrained bulk crystals in HSE06, plus any spin–orbit shift from r²SCAN in VASP, lined up by the atoms' potentials in each slab's middle, and followed to the interface along any field there.", "check_against_measurements": {"summary": "The valence offsets were compared with published measurements on 103 pairs, whatever face was measured, and the conduction offsets on 40, many of them derived from measured gaps. They were 0.91 and 0.93 eV off (root mean square). Half of the valence offsets were within 0.38 eV, but 19 missed by over 1 eV, and the worst by 3.9 eV. Sorted afterwards, those with a face that is said to be made neutral by a partly filled plane, or with a warning of a field, did no better than predicting no change, and those with a gap of over 6 eV were about 1.2 eV off. The work and the dipole are unchecked. About a fifth of the library was added after this comparison: most of its magnets, ordered alloys and semimetals, every crystal of over 24 atoms, and those with Pr, Nd or a noble gas.", "properties": {"valence offset": {"bar": "missed, with a mean error in a change of 0.92 eV, against a bar of 0.35 and 1.76 for predicting no change", "least_change_taken_as_resolved": "0.95 eV"}, "conduction offset": {"bar": "missed, with a mean error in a change of 0.70 eV, against a bar of 0.35 and 1.42 for predicting no change", "least_change_taken_as_resolved": "0.95 eV"}}}, "known_limit": "Our DFT code often warns that a k-mesh, which is shifted off Γ, lacks the crystal's symmetry. For 107 bulk crystals with that warning, the HSE06 gaps were within 0.1 eV of VASP's. Its effect on the slabs is untested.", "warnings": ["Nothing tests how far the two crystals would react in time, or whether this interface could be grown. Other faces, endings or oxygen contents can give very different values."], "caution": "Some of these results are doubtful; see the notes after them.", "substrate": {"formula": "CaF2", "space_group": "Fm-3m", "lattice_lengths_A": [5.427, 5.427, 5.427], "face": "(110)", "cells_in_the_ending": 1, "outer_planes_before_relaxing": "CaF₂, CaF₂ at 1.9 Å", "on_the_relaxed_bare_face": "each element's outermost atom lies at a depth of 0.0 Å for F and 0.2 Å for Ca", "hse06_gap_eV": 9.49, "r2scan_rvv10_gap_without_spin_orbit_coupling_eV": 7.94, "spin_orbit_coupling_included": false, "bare_ionisation_energy_eV": 8.78, "bare_electron_affinity_eV": -0.71}, "film": {"formula": "AgI", "space_group": "F-43m", "lattice_lengths_A": [6.512, 6.512, 6.512], "face": "(110)", "cells_in_the_ending": 1, "outer_planes_before_relaxing": "AgI, AgI at 2.3 Å", "on_the_relaxed_bare_face": "each element's outermost atom lies at a depth of 0.0 Å for I and 1.3 Å for Ag", "note": "The lattice lengths are the unstrained crystal's, and the bare levels the strained film's.", "hse06_gap_eV": 2.28, "r2scan_rvv10_gap_without_spin_orbit_coupling_eV": 1.75, "spin_orbit_coupling_included": true, "bare_ionisation_energy_eV": 6.26, "bare_electron_affinity_eV": 3.98}, "fit": "2 cells of AgI(110) on 3 of CaF₂(110), with [001] along [1-1-2], in 62.5 Å² and 122 atoms; the film is strained by +2.1% and +2.1% in the plane and −2.7% along its normal", "values": {"valence_offset_eV": 4.08, "conduction_offset_eV": -3.14, "work_of_separation_J_per_m2": 0.22, "shortest_distance_across_A": 2.4, "interface_dipole_eV": 1.56, "alignment": "straddling (type I), with the lower conduction edge in AgI and the higher valence edge in AgI"}, "standard_errors": {}, "definitions": {"valence_offset_eV": "The film's valence edge less the substrate's.", "conduction_offset_eV": "The film's conduction edge less the substrate's.", "work_of_separation_J_per_m2": "The energy to part the interface into two relaxed slabs, with the film still strained.", "shortest_distance_across_A": "The shortest distance between an atom of the substrate and one of the film.", "interface_dipole_eV": "How far joining raises the film's levels against the substrate's, from where a common vacuum level puts them."}, "search": ["the learned potential PET-MAD, with D3's dispersion, relaxed 32 placings, and has a work of separation of 0.28 J/m² for this one", "CaF₂ ends, before relaxing and in one cell of its face, in CaF₂, CaF₂ at 1.9 Å", "AgI ends, before relaxing and in one cell of its face, in AgI, AgI at 2.3 Å"], "other_endings": [], "bonding": "shortest distance across 2.40 Å (Ag–F, the film's atom first); contacts within 1.17 times their covalent radii and 0.7 Å of both atoms' shortest: I–Ca 3.2 per nm² at 3.12–3.19 Å", "structure": {"cell_A": [[3.837, 5.427, 0.0], [-7.675, 5.427, 0.0], [0.0, 0.0, 50.4]], "symbols": "Ca F F Ca F F Ca F F Ca F F Ca F F Ca F F Ca F F Ca F F Ca F F Ca F F Ca F F Ca F F Ca F F Ca F F Ca F F Ca F F Ca F F Ca F F Ca F F Ca F F Ca F F Ca F F Ca F F Ca F F Ca F F Ca F F Ca F F Ca F F Ca F F Ca F F Ag I Ag I Ag I Ag I Ag I Ag I Ag I Ag I Ag I Ag I Ag I Ag I Ag I Ag I Ag I Ag I", "substrate_atoms": 90, "positions_from_the_learned_potential_A": [[-1.92, 8.14, 7.71], [-3.83, 9.43, 7.53], [-3.83, 6.85, 7.53], [-3.84, 5.43, 9.39], [-1.92, 6.78, 9.49], [-5.75, 4.08, 9.49], [-1.92, 8.14, 11.41], [-3.84, 9.5, 11.37], [-3.84, 6.78, 11.37], [-3.84, 5.43, 13.3], [-1.92, 6.78, 13.3], [-5.76, 4.07, 13.3], [-1.92, 8.14, 15.22], [-3.84, 9.5, 15.22], [-3.84, 6.78, 15.22], [-3.84, 5.43, 17.14], [-1.92, 6.78, 17.14], [-5.76, 4.07, 17.14], [-1.92, 8.14, 19.06], [-3.84, 9.5, 19.06], [-3.84, 6.78, 19.06], [-3.84, 5.43, 20.95], [-1.93, 6.79, 21.0], [-1.93, 9.49, 20.99], [-1.91, 8.14, 22.93], [-3.79, 9.51, 22.94], [-3.81, 6.81, 22.92], [-3.83, 5.47, 24.72], [-1.84, 6.84, 24.89], [-5.74, 4.13, 25.11], [-5.75, 8.14, 7.71], [0.0, 4.0, 7.53], [0.0, 1.43, 7.53], [-7.67, 5.43, 9.39], [-5.75, 6.78, 9.49], [1.92, 4.08, 9.49], [-5.76, 8.14, 11.41], [0.0, 4.07, 11.37], [0.0, 1.35, 11.37], [0.0, 0.0, 13.3], [-5.76, 6.78, 13.3], [1.92, 4.07, 13.3], [-5.76, 8.14, 15.22], [0.0, 4.07, 15.22], [0.0, 1.36, 15.22], [-7.67, 5.43, 17.14], [-5.76, 6.78, 17.14], [1.92, 4.07, 17.14], [1.92, 2.71, 19.06], [0.0, 4.07, 19.06], [0.0, 1.36, 19.06], [0.0, 0.01, 20.95], [-5.74, 6.79, 21.01], [1.95, 4.07, 21.0], [-5.75, 8.14, 22.93], [0.04, 4.06, 22.88], [-0.02, 1.37, 22.87], [-0.02, 0.05, 24.69], [-5.82, 6.75, 24.79], [1.97, 4.09, 24.87], [-1.92, 2.71, 7.71], [-3.83, 4.0, 7.53], [0.0, 6.85, 7.53], [0.0, 5.43, 9.39], [1.92, 6.78, 9.49], [-1.92, 4.08, 9.49], [-1.92, 2.71, 11.41], [-3.84, 4.07, 11.37], [0.0, 6.78, 11.37], [0.0, 5.43, 13.3], [1.92, 6.78, 13.3], [-1.92, 4.07, 13.3], [-1.92, 2.71, 15.22], [-3.84, 4.07, 15.22], [0.0, 6.78, 15.22], [0.0, 5.43, 17.14], [1.92, 6.78, 17.14], [-1.92, 4.07, 17.14], [-1.92, 2.71, 19.06], [-3.84, 4.07, 19.06], [-0.0, 6.78, 19.06], [0.0, 5.43, 20.94], [1.91, 6.79, 20.99], [-1.93, 4.07, 21.02], [-1.93, 2.73, 22.95], [-3.93, 4.09, 22.92], [-0.01, 6.81, 22.86], [0.01, 5.43, 24.66], [1.92, 6.73, 24.83], [-1.95, 4.2, 24.7], [-1.9, 2.42, 41.56], [-0.4, 0.4, 42.87], [-4.62, 9.46, 40.78], [0.12, 4.13, 40.53], [-1.11, 2.71, 38.38], [3.74, 5.49, 38.38], [2.73, 4.07, 36.14], [-0.1, 4.13, 36.14], [-1.11, 2.71, 33.9], [3.74, 5.49, 33.9], [2.73, 4.07, 31.66], [-0.1, 4.13, 31.66], [-0.99, 2.55, 29.36], [3.53, 5.31, 29.19], [1.61, 2.99, 27.06], [-0.35, 4.72, 27.69], [-5.74, 5.14, 41.56], [-4.24, 3.12, 42.87], [-0.78, 6.75, 40.78], [-3.72, 6.84, 40.53], [-4.94, 5.42, 38.38], [-0.1, 8.2, 38.38], [-1.11, 6.78, 36.14], [-3.94, 6.85, 36.14], [-4.94, 5.42, 33.9], [-0.1, 8.2, 33.9], [-1.11, 6.78, 31.66], [-3.94, 6.85, 31.66], [-5.29, 5.25, 29.75], [-3.95, 2.81, 29.36], [-1.52, 8.11, 26.96], [-3.99, 6.79, 27.63]], "relaxed_positions_A": [[-1.92, 8.14, 7.71], [-3.83, 9.43, 7.53], [-3.83, 6.85, 7.53], [-3.84, 5.43, 9.39], [-1.92, 6.78, 9.49], [-5.75, 4.08, 9.49], [-1.92, 8.14, 11.41], [-3.84, 9.5, 11.37], [-3.84, 6.78, 11.37], [-3.84, 5.43, 13.3], [-1.92, 6.78, 13.3], [-5.76, 4.07, 13.3], [-1.92, 8.14, 15.22], [-3.84, 9.5, 15.22], [-3.84, 6.78, 15.22], [-3.84, 5.43, 17.14], [-1.92, 6.78, 17.14], [-5.76, 4.07, 17.14], [-1.92, 8.14, 19.06], [-3.84, 9.5, 19.06], [-3.84, 6.78, 19.06], [-3.84, 5.43, 20.96], [-1.92, 6.79, 20.98], [-1.93, 9.49, 20.97], [-1.91, 8.15, 22.94], [-3.79, 9.51, 22.92], [-3.8, 6.8, 22.89], [-3.82, 5.46, 24.71], [-1.83, 6.82, 24.85], [-5.73, 4.09, 25.03], [-5.75, 8.14, 7.71], [0.0, 4.0, 7.53], [0.0, 1.43, 7.53], [-7.67, 5.43, 9.39], [-5.75, 6.78, 9.49], [1.92, 4.08, 9.49], [-5.76, 8.14, 11.41], [0.0, 4.07, 11.37], [0.0, 1.35, 11.37], [0.0, 0.0, 13.3], [-5.76, 6.78, 13.3], [1.92, 4.07, 13.3], [-5.76, 8.14, 15.22], [0.0, 4.07, 15.22], [0.0, 1.36, 15.22], [-7.67, 5.43, 17.14], [-5.76, 6.78, 17.14], [1.92, 4.07, 17.14], [1.92, 2.71, 19.06], [0.0, 4.07, 19.06], [0.0, 1.36, 19.06], [0.0, 0.0, 20.96], [-5.74, 6.78, 20.98], [1.95, 4.07, 20.98], [-5.74, 8.13, 22.93], [0.05, 4.05, 22.85], [-0.02, 1.36, 22.85], [-0.02, 0.03, 24.71], [-5.81, 6.7, 24.71], [1.96, 4.08, 24.83], [-1.92, 2.71, 7.71], [-3.83, 4.0, 7.53], [0.0, 6.85, 7.53], [0.0, 5.43, 9.39], [1.92, 6.78, 9.49], [-1.92, 4.08, 9.49], [-1.92, 2.71, 11.41], [-3.84, 4.07, 11.37], [0.0, 6.78, 11.37], [0.0, 5.43, 13.3], [1.92, 6.78, 13.3], [-1.92, 4.07, 13.3], [-1.92, 2.71, 15.22], [-3.84, 4.07, 15.22], [0.0, 6.78, 15.22], [0.0, 5.43, 17.14], [1.92, 6.78, 17.14], [-1.92, 4.07, 17.14], [-1.92, 2.71, 19.06], [-3.84, 4.07, 19.06], [0.0, 6.78, 19.06], [0.0, 5.43, 20.95], [1.92, 6.78, 20.96], [-1.93, 4.07, 20.99], [-1.93, 2.72, 22.94], [-3.92, 4.09, 22.88], [-0.01, 6.8, 22.84], [0.02, 5.41, 24.65], [1.92, 6.71, 24.77], [-1.95, 4.2, 24.63], [-1.94, 2.44, 41.52], [-0.44, 0.42, 42.83], [-4.66, 9.48, 40.74], [0.08, 4.15, 40.49], [-1.14, 2.73, 38.34], [3.7, 5.51, 38.34], [2.69, 4.09, 36.1], [-0.14, 4.15, 36.1], [-1.14, 2.73, 33.86], [3.7, 5.51, 33.86], [2.69, 4.09, 31.62], [-0.14, 4.15, 31.62], [-1.03, 2.56, 29.38], [3.51, 5.33, 29.11], [1.63, 3.07, 27.17], [-0.42, 4.72, 27.66], [-5.78, 5.16, 41.52], [-4.28, 3.14, 42.83], [-0.82, 6.77, 40.74], [-3.76, 6.86, 40.49], [-4.98, 5.44, 38.34], [-0.14, 8.22, 38.34], [-1.14, 6.8, 36.1], [-3.98, 6.87, 36.1], [-4.98, 5.44, 33.86], [-0.14, 8.22, 33.86], [-1.14, 6.8, 31.62], [-3.98, 6.87, 31.62], [-5.33, 5.24, 29.76], [-3.97, 2.83, 29.33], [-1.57, 8.12, 26.95], [-4.02, 6.8, 27.6]], "largest_force_eV_per_A": 0.051}, "notes_on_the_results": {"warnings": ["The joined cell has rearranged, moving an atom of Ag in AgI by 1.5 Å, and another search could end elsewhere.", "Alone, the slab of AgI has rearranged, moving an atom of Ag by 1.6 Å. Its bare levels are that slab's, and the work is measured against it."]}, "run_times": ["structure search with the learned potential PET-MAD and D3 (122 atoms): 191 s on 16 vCPUs (AMD EPYC).", "r²SCAN+rVV10 potentials and edges of a bulk crystal in our DFT code, 2 runs (2 to 3 atoms): 6 to 9 s each on 16 vCPUs (AMD EPYC, Intel Xeon).", "HSE06 band edges of a bulk crystal in our DFT code, 2 runs (2 to 3 atoms): 5 to 8 s each on 16 vCPUs (AMD EPYC, Intel Xeon).", "r²SCAN+rVV10 relaxation of a slab in our DFT code, 3 runs (32 to 122 atoms): 40 to 986 s each on 16 vCPUs (Intel Xeon).", "r²SCAN+rVV10 single point of a slab in our DFT code, 3 runs (32 to 122 atoms): 21 to 241 s each on 16 vCPUs (Intel Xeon)."]}